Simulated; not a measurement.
{"formula": "Y(CO3)F", "space_group": "P-62m", "property": "orbital make-up of the electronic states", "method": {"name": "r²SCAN, with Löwdin's projections of the states", "program": "our DFT code", "known_error": "In our tests on 61 crystals, our DFT code and VASP agreed within 0.05 eV on a centre and 1 point on a share nine times in ten, but another choice of orbitals often changes a share by 10 to 60% of itself, and typically moves a centre by 0.1 eV, or by 0.3 for an early metal's d and 0.7 for a metal's p."}, "notes": ["Our DFT code projects the states on free atoms' orbitals, made orthogonal by Löwdin's method, and our own script averages over energy, so counts and shares are approximate.", "A shell's centre is the mean energy of the middle 80% of its filled states, over all its element's atoms, and its marks are the means around their 10% and 90% points. Its count includes its share of the bonds, so a formally empty shell has one too.", "What a shell has below the lowest energy that is counted, as in the 2s bands of N, O and F, is left out, so its count can be short.", "Energies are from the valence-band top, and states are counted down to −12 eV. A shell may have gaps between its marks, so its centre is a mean and needn't be a level. Weight in a distant band can pull a mark far out, and the centre too.", "The shares of the highest filled and the lowest empty state are means over any states that are degenerate with them. Those within 0.3 eV can differ, since a flatter band nearby can outweigh that state.", "The rest of the states lies in shells that aren't named, such as most elements' outer s, or in no orbital, as between the atoms. Most metals' empty p shells aren't projected on, so their neighbours' counts and shares take in part of that weight.", "The d shell of Y is wide enough to take in part of the neighbours' states, so its weight in the filled states can be too high.", "The remaining notes are on the crystal's structure and ground state.", "The gap in r²SCAN is typically 20 to 30% too narrow, by our tests."], "caution": "The crystal's structure or ground state is in some doubt; see the notes after the results.", "structure": {"cell": {"a": 6.873, "c": 4.757}, "sites": [["Y", "3f", 0.3229, 0, 0], ["C", "3g", 0.6036, 0, 0.5], ["O", "3g", 0.4162, 0, 0.5], ["O", "6i", 0.6916, 0, 0.2641], ["F", "1a", 0, 0, 0], ["F", "2c", "1/3", "2/3", 0]], "relaxed_in": "r²SCAN", "starting_structure": "a guess, made by putting other elements into another crystal's structure, and relaxing or resizing it with learned potentials"}, "values": {"filled_shells": {"Y 4d": {"electrons_per_atom": 1.0, "centre_eV": -4.35, "lower_mark_eV": -7.6, "upper_mark_eV": -1.5}, "C 2p": {"electrons_per_atom": 1.4, "centre_eV": -6.24, "lower_mark_eV": -7.2, "upper_mark_eV": -4.9}, "O 2p": {"electrons_per_atom": 4.7, "centre_eV": -3.35, "lower_mark_eV": -7.4, "upper_mark_eV": -0.8}, "F 2p": {"electrons_per_atom": 5.6, "centre_eV": -4.22, "lower_mark_eV": -5.1, "upper_mark_eV": -2.9}}, "shares_within_0.3_eV_of_the_valence_band_top_percent": {"O 2p": 96, "F 2p": 2, "Y 4d": 1, "the rest": 1}, "shares_within_0.3_eV_of_the_conduction_band_bottom_percent": {"Y 4d": 50, "C 2p": 33, "O 2p": 14, "F 2p": 1, "the rest": 3}, "shares_of_the_highest_filled_state_percent": {"O 2p": 94, "F 2p": 4, "Y 4d": 1, "the rest": 1}, "shares_of_the_lowest_empty_state_percent": {"Y 4d": 58, "C 2p": 30, "O 2p": 9, "the rest": 2}}, "ground_state": {"method": "r²SCAN", "program": "our DFT code", "energy_above_hull_meV_per_atom": 44, "magnetic_order": "none"}, "notes_on_the_results": {"notes": ["The remaining notes are on the crystal's structure and ground state.", "The crystal lies 44 meV per atom above another structure of this formula, one from our own calculations in space group P-62c."]}, "run_times": {"this_property": ["Our DFT code, r²SCAN single point with density of states (18 atoms, 150 k-points, 1,200-point k-mesh for the density of states): 24 s on 16 vCPUs (AMD EPYC)."]}}